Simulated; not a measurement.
{"formula": "Li3WRh4", "space_group": "I4/mmm", "property": "Bader charges", "method": {"name": "r²SCAN, with Bader's analysis of the density", "program": "our DFT code", "known_error": "In our tests on over 100 crystals, our DFT code's and VASP's mean charges of an element differed by 0.01 e in the median, and by about 0.3 e at most, in perchlorates, where our DFT code's match a calculation with all the electrons."}, "notes": ["A Bader charge is not an oxidation state: in a salt it's usually smaller, and in an alloy it also counts how the atoms share the space.", "Our own script averages the atoms' charges, and gives any maximum of the density on a bond between two like atoms of a non-metal or metalloid to those atoms.", "Electrons between the atoms, as in an electride, count as an atom's unless the density has a maximum there.", "The values leave out spin–orbit coupling."], "values": {"mean_charges_e": {"Li": 0.83, "W": 0.95, "Rh": -0.86}, "mean_basin_volumes_Å3": {"Li": 2.8, "W": 14.2, "Rh": 19.9}}, "structure": {"cell": {"a": 4.2, "c": 11.591}, "sites": [["Li", "2a", 0, 0, 0], ["Li", "4e", 0, 0, 0.2462], ["W", "2b", 0, 0, 0.5], ["Rh", "8g", 0, 0.5, 0.1271]], "relaxed_in": "r²SCAN", "starting_structure": "a guess, made by putting other elements into another crystal's structure, and relaxing or resizing it with learned potentials"}, "ground_state": {"method": "r²SCAN", "program": "our DFT code", "energy_above_hull_meV_per_atom": 0, "magnetic_order": "none"}, "run_times": {"this_property": ["Our DFT code, r²SCAN single point with Bader charges (8 atoms, 864 k-points): 22 s on 4 vCPUs (Intel Xeon)."]}}